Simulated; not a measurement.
{"material": "Fm-3m NiO(100) on Fm-3m MgS(100)", "family": "junctions of semiconductors and insulators", "design": {"substrate": "MgS", "film": "NiO", "fit": 1}, "method": "One abrupt interface between two stoichiometric slabs in vacuum, at 0 K, with the film strained to the substrate. Indices are on the axes of each space group's standard setting. Each crystal was relaxed beforehand in r²SCAN+rVV10 in VASP. The learned potential PET-MAD ranked its faces and endings, and with D3 chose the arrangement, and but for magnetic metals and some other magnets set the film's thinning and inner displacements and each slab's far face, which DFT holds as they are. r²SCAN+rVV10 in our DFT code (PAW, 480 eV, dipole correction) relaxed up to 6 Å on each side of the interface, and the same atoms of each slab alone, for up to three pairs of endings. The values are those of the pair with the highest work of separation less the cost of its two cuts, which is the potential's less what the bare slabs gain in DFT. Band edges are those of the unstrained bulk crystals in HSE06, plus any spin–orbit shift from r²SCAN in VASP, lined up by the atoms' potentials in each slab's middle, and followed to the interface along any field there.", "check_against_measurements": {"summary": "The valence offsets were compared with published measurements on 103 pairs, whatever face was measured, and the conduction offsets on 40, many of them derived from measured gaps. They were 0.91 and 0.93 eV off (root mean square). Half of the valence offsets were within 0.38 eV, but 19 missed by over 1 eV, and the worst by 3.9 eV. Sorted afterwards, those with a face that is said to be made neutral by a partly filled plane, or with a warning of a field, did no better than predicting no change, and those with a gap of over 6 eV were about 1.2 eV off. The work and the dipole are unchecked. About a fifth of the library was added after this comparison: most of its magnets, ordered alloys and semimetals, every crystal of over 24 atoms, and those with Pr, Nd or a noble gas.", "properties": {"valence offset": {"bar": "missed, with a mean error in a change of 0.92 eV, against a bar of 0.35 and 1.76 for predicting no change", "least_change_taken_as_resolved": "0.95 eV"}, "conduction offset": {"bar": "missed, with a mean error in a change of 0.70 eV, against a bar of 0.35 and 1.42 for predicting no change", "least_change_taken_as_resolved": "0.95 eV"}}}, "known_limit": "Our DFT code often warns that a k-mesh, which is shifted off Γ, lacks the crystal's symmetry. For 107 bulk crystals with that warning, the HSE06 gaps were within 0.1 eV of VASP's. Its effect on the slabs is untested.", "warnings": ["HSE06 can miss a magnet's gap by over 1 eV. It makes those of iron(III)'s and chromium(III)'s oxides too wide, and those of manganese(II)'s compounds too narrow.", "Nothing tests how far the two crystals would react in time, or whether this interface could be grown. Other faces, endings or oxygen contents can give very different values."], "substrate": {"formula": "MgS", "space_group": "Fm-3m", "lattice_lengths_A": [5.18, 5.18, 5.18], "face": "(100)", "cells_in_the_ending": 1, "outer_planes_before_relaxing": "MgS, MgS at 2.6 Å", "on_the_relaxed_bare_face": "each element's outermost atom lies at a depth of 0.0 Å for S and 0.2 Å for Mg", "hse06_gap_eV": 3.83, "r2scan_rvv10_gap_without_spin_orbit_coupling_eV": 3.46, "spin_orbit_coupling_included": false, "bare_ionisation_energy_eV": 5.99, "bare_electron_affinity_eV": 2.16}, "film": {"formula": "NiO", "space_group": "Fm-3m", "lattice_lengths_A": [4.149, 4.149, 4.149], "face": "(100)", "cells_in_the_ending": 1, "outer_planes_before_relaxing": "Ni₂O₂, Ni₂O₂ at 2.1 Å", "on_the_relaxed_bare_face": "each element's outermost atom lies at a depth of 0.0 Å for O and 0.0 Å for Ni", "space_group_note": "The group is that without the spins. The cell was relaxed in a magnetic order of lower symmetry.", "note": "The lattice lengths are the unstrained crystal's, and the bare levels the strained film's.", "hse06_gap_eV": 4.63, "r2scan_rvv10_gap_without_spin_orbit_coupling_eV": 2.4, "spin_orbit_coupling_included": false, "bare_ionisation_energy_eV": 6.04, "bare_electron_affinity_eV": 1.41}, "fit": "4 cells of NiO(100) on 5 of MgS(100), with [010] along [01-3], in 67.1 Å² and 214 atoms; the film is strained by −1.2% and −1.4% in the plane and +0.9% along its normal", "values": {"valence_offset_eV": -0.1, "conduction_offset_eV": 0.7, "work_of_separation_J_per_m2": 0.7, "shortest_distance_across_A": 2.07, "interface_dipole_eV": -0.06, "alignment": "between types I and II, as the two valence edges are nearly level"}, "standard_errors": {}, "definitions": {"valence_offset_eV": "The film's valence edge less the substrate's.", "conduction_offset_eV": "The film's conduction edge less the substrate's.", "work_of_separation_J_per_m2": "The energy to part the interface into two relaxed slabs, with the film still strained.", "shortest_distance_across_A": "The shortest distance between an atom of the substrate and one of the film.", "interface_dipole_eV": "How far joining raises the film's levels against the substrate's, from where a common vacuum level puts them."}, "search": ["the learned potential PET-MAD, with D3's dispersion, relaxed 32 placings, and has a work of separation of 0.65 J/m² for this one", "MgS ends, before relaxing and in one cell of its face, in MgS, MgS at 2.6 Å", "NiO ends, before relaxing and in one cell of its face, in Ni₂O₂, Ni₂O₂ at 2.1 Å", "the potential has no spin, and was given Mg in place of Ni"], "other_endings": [], "bonding": "shortest distance across 2.07 Å (O–Mg, the film's atom first); contacts within 1.17 times their covalent radii and 0.7 Å of both atoms' shortest: O–Mg 1.5 per nm² at 2.07 Å", "magnetism": ["bulk NiO is antiferromagnetic, with 1.6 µB on Ni, which came lowest from 3 collinear starts in VASP's r²SCAN before it was relaxed, by 170 meV for each magnetic atom; longer and non-collinear orders weren't tried, and the real crystal's may differ", "in our DFT code's spheres, which differ from VASP's, its magnetic atoms nearest the interface have 1.5 to 1.6 µB on Ni, against 1.6 µB on Ni at the bare face; inside the slab they have 1.6 µB on Ni", "NiO's cells are counted as magnetic ones, and its slab's moments needn't cancel", "with spins started as in the bulk, the joined cell has 0.0 µB, and its parts 0.0"], "moments_of_the_structures_atoms_bohr_magnetons": [-0.0, 0.0, 0.0, 0.0, -0.0, 0.0, 0.0, 0.0, -0.0, 0.0, -0.0, -0.0, -0.0, -0.02, -0.0, -0.0, -0.0, 0.0, 0.0, -0.0, 0.0, -0.0, -0.0, 0.0, -0.0, -0.0, -0.0, -0.03, -0.0, -0.0, -0.0, -0.0, 0.0, 0.0, -0.0, -0.0, 0.0, -0.0, 0.0, 0.0, 0.0, 0.0, -0.0, 0.0, -0.0, 0.0, 0.0, 0.0, -0.0, -0.0, 0.0, -0.0, 0.0, 0.0, 0.0, 0.03, -0.0, 0.0, -0.0, 0.0, -0.0, -0.0, -0.0, 0.0, -0.0, -0.0, 0.0, -0.0, 0.0, 0.02, 1.55, 0.06, -1.55, -0.06, 1.57, -0.03, -1.57, 0.03, 1.56, -0.0, -1.56, 0.0, 1.56, -0.0, -1.56, 0.0, 1.56, -0.0, -1.56, -0.0, 1.56, 0.0, -1.56, -0.0, 1.56, 0.02, -1.55, 0.01, 1.55, 0.02, -1.56, -0.02, 1.52, -0.06, -1.56, 0.03, 1.55, 0.06, -1.55, -0.06, 1.57, -0.03, -1.57, 0.03, 1.56, -0.0, -1.56, 0.0, 1.56, -0.0, -1.56, 0.0, 1.56, -0.0, -1.56, 0.0, 1.56, 0.0, -1.56, -0.0, 1.56, -0.01, -1.55, 0.01, 1.56, 0.02, -1.56, -0.02, 1.52, -0.06, -1.56, 0.06, 1.55, 0.06, -1.55, -0.06, 1.57, -0.03, -1.57, 0.03, 1.56, -0.0, -1.56, 0.0, 1.56, -0.0, -1.56, 0.0, 1.56, -0.0, -1.56, 0.0, 1.56, -0.0, -1.56, 0.0, 1.55, -0.01, -1.55, 0.01, 1.55, 0.04, -1.56, -0.04, 1.56, -0.05, -1.52, 0.06, 1.55, 0.06, -1.55, -0.06, 1.57, -0.03, -1.57, 0.03, 1.56, -0.0, -1.56, 0.0, 1.56, -0.0, -1.56, 0.0, 1.56, -0.0, -1.56, 0.0, 1.56, -0.0, -1.56, -0.0, 1.55, -0.01, -1.55, 0.01, 1.56, 0.04, -1.56, -0.04, 1.56, -0.06, -1.52, 0.06], "structure": {"cell_A": [[3.663, 7.326, 0.0], [-7.326, 3.663, 0.0], [0.0, 0.0, 50.4]], "symbols": "Mg S Mg S Mg S Mg S Mg S Mg S Mg S Mg S Mg S Mg S Mg S Mg S Mg S Mg S Mg S Mg S Mg S Mg S Mg S Mg S Mg S Mg S Mg S Mg S Mg S Mg S Mg S Mg S Mg S Mg S Mg S Mg S Mg S Mg S Mg S Ni O Ni O Ni O Ni O Ni O Ni O Ni O Ni O Ni O Ni O Ni O Ni O Ni O Ni O Ni O Ni O Ni O Ni O Ni O Ni O Ni O Ni O Ni O Ni O Ni O Ni O Ni O Ni O Ni O Ni O Ni O Ni O Ni O Ni O Ni O Ni O Ni O Ni O Ni O Ni O Ni O Ni O Ni O Ni O Ni O Ni O Ni O Ni O Ni O Ni O Ni O Ni O Ni O Ni O Ni O Ni O Ni O Ni O Ni O Ni O Ni O Ni O Ni O Ni O Ni O Ni O Ni O Ni O Ni O Ni O Ni O Ni O", "substrate_atoms": 70, "positions_from_the_learned_potential_A": [[-0.0, 7.32, 7.6], [-1.83, 5.49, 7.41], [-1.83, 5.49, 10.03], [-3.66, 7.32, 10.11], [-3.66, 3.66, 12.67], [-1.83, 5.49, 12.67], [-1.83, 5.49, 15.26], [-0.0, 3.66, 15.26], [-3.66, 3.66, 17.85], [-1.83, 5.49, 17.85], [-1.8, 5.52, 20.45], [-3.66, 3.67, 20.42], [-3.69, 3.62, 22.86], [-1.82, 5.44, 23.15], [-3.67, 3.66, 7.6], [-1.83, 9.15, 7.41], [-1.83, 9.16, 10.03], [-3.66, 10.99, 10.11], [-3.66, 7.33, 12.67], [-1.83, 9.16, 12.67], [-1.83, 9.16, 15.26], [-0.0, 7.33, 15.26], [-3.66, 7.33, 17.85], [-1.83, 9.16, 17.85], [-1.81, 9.12, 20.45], [-3.67, 7.33, 20.42], [-3.62, 7.3, 22.86], [-1.89, 9.15, 23.15], [-3.67, 7.32, 7.6], [-5.5, 5.49, 7.41], [-5.49, 5.49, 10.03], [-0.0, 3.66, 10.11], [0.0, 0.0, 12.67], [-5.49, 5.49, 12.67], [-5.49, 5.49, 15.26], [-3.66, 3.66, 15.26], [0.0, 0.0, 17.85], [-5.49, 5.49, 17.85], [-5.5, 5.5, 20.43], [-7.32, 3.67, 20.42], [-0.05, 0.03, 22.86], [-5.5, 5.5, 23.09], [3.66, 7.32, 7.6], [1.83, 5.49, 7.41], [1.83, 5.49, 10.03], [-0.0, 7.32, 10.11], [-0.0, 3.66, 12.67], [1.83, 5.49, 12.67], [1.83, 5.49, 15.26], [-3.66, 7.33, 15.26], [-0.0, 3.66, 17.85], [1.83, 5.49, 17.85], [1.81, 5.53, 20.45], [0.0, 3.66, 20.42], [0.03, 3.71, 22.86], [1.89, 5.51, 23.15], [-0.0, 3.66, 7.6], [-1.83, 1.83, 7.41], [-1.83, 1.83, 10.03], [-3.66, 3.66, 10.11], [-0.0, 7.33, 12.67], [-1.83, 1.83, 12.67], [-1.83, 1.83, 15.26], [-0.0, 0.0, 15.26], [-0.0, 7.33, 17.85], [-1.83, 1.83, 17.85], [-1.87, 1.82, 20.45], [0.0, 7.33, 20.54], [0.0, 7.33, 23.38], [-1.84, 1.89, 23.15], [-2.75, 1.83, 42.98], [-2.75, 6.41, 42.99], [-1.83, 8.24, 42.97], [-0.0, 7.33, 42.99], [-2.75, 6.41, 40.86], [-1.83, 8.24, 40.84], [-0.0, 7.32, 40.86], [-2.75, 1.83, 40.84], [-1.83, 8.24, 38.74], [-0.0, 7.33, 38.72], [-2.75, 1.83, 38.74], [-2.75, 6.41, 38.72], [0.0, 7.33, 36.62], [-2.75, 1.83, 36.62], [-2.75, 6.41, 36.62], [-1.83, 8.24, 36.62], [-2.74, 1.83, 34.52], [-2.74, 6.41, 34.52], [-1.83, 8.24, 34.52], [0.01, 7.33, 34.52], [-2.74, 6.41, 32.43], [-1.82, 8.24, 32.43], [0.01, 7.33, 32.43], [-2.74, 1.83, 32.43], [-1.82, 8.25, 30.3], [0.01, 7.33, 30.33], [-2.73, 1.83, 30.3], [-2.73, 6.42, 30.33], [0.01, 7.33, 28.22], [-2.74, 1.8, 28.18], [-2.73, 6.43, 28.16], [-1.79, 8.24, 28.18], [-4.6, 7.32, 26.13], [-2.77, 6.45, 26.08], [-1.85, 8.29, 25.9], [0.0, 7.33, 25.54], [1.83, 6.41, 42.98], [-1.83, 3.66, 42.99], [-0.92, 5.49, 42.97], [0.91, 4.58, 42.99], [-1.83, 3.66, 40.86], [-0.92, 5.49, 40.84], [0.91, 4.58, 40.86], [1.83, 6.41, 40.84], [-0.92, 5.49, 38.74], [0.92, 4.58, 38.72], [1.83, 6.41, 38.74], [-1.83, 3.66, 38.72], [0.92, 4.58, 36.62], [1.83, 6.41, 36.62], [-1.83, 3.66, 36.62], [-0.91, 5.49, 36.62], [1.84, 6.41, 34.52], [-1.83, 3.66, 34.52], [-0.91, 5.5, 34.52], [0.92, 4.58, 34.52], [-1.82, 3.67, 32.43], [-0.91, 5.5, 32.43], [0.93, 4.58, 32.43], [1.84, 6.41, 32.43], [-0.91, 5.5, 30.3], [0.92, 4.59, 30.33], [1.84, 6.41, 30.3], [-1.82, 3.66, 30.33], [0.9, 4.59, 28.16], [1.81, 6.42, 28.18], [-1.82, 3.66, 28.17], [-0.9, 5.53, 28.18], [-3.66, 4.61, 26.13], [-1.82, 3.67, 26.11], [-0.96, 5.48, 25.9], [0.89, 4.55, 26.08], [-4.58, 7.32, 42.98], [-0.92, 0.91, 42.99], [-0.0, 2.75, 42.97], [-5.5, 5.49, 42.99], [-0.92, 0.91, 40.86], [-0.0, 2.75, 40.84], [-5.5, 5.49, 40.86], [-4.58, 7.32, 40.84], [-0.0, 2.75, 38.74], [-5.49, 5.49, 38.72], [-4.58, 7.32, 38.74], [-0.92, 0.92, 38.72], [-5.49, 5.49, 36.62], [-4.58, 7.33, 36.62], [-0.91, 0.92, 36.62], [0.0, 2.75, 36.62], [-4.57, 7.33, 34.52], [-0.91, 0.92, 34.52], [0.01, 2.75, 34.52], [-5.49, 5.5, 34.52], [-0.91, 0.92, 32.43], [0.01, 2.75, 32.43], [-5.48, 5.5, 32.43], [-4.57, 7.33, 32.43], [0.0, 2.75, 30.3], [-5.48, 5.5, 30.34], [-4.57, 7.33, 30.3], [-0.91, 0.91, 30.33], [-5.49, 5.5, 28.23], [-4.58, 7.34, 28.24], [-0.92, 0.9, 28.16], [-0.01, 2.75, 28.24], [-2.69, 1.85, 25.89], [-0.88, 0.88, 26.08], [0.01, 2.72, 26.13], [-5.49, 5.5, 26.2], [-3.67, 4.58, 42.98], [-3.67, 9.16, 42.99], [-6.41, 3.66, 42.97], [-4.58, 2.75, 42.99], [-3.67, 9.16, 40.86], [-6.41, 3.66, 40.84], [-4.58, 2.75, 40.86], [-3.66, 4.58, 40.84], [-6.41, 3.66, 38.74], [-4.58, 2.75, 38.72], [-3.66, 4.58, 38.74], [-3.66, 9.16, 38.72], [-4.58, 2.75, 36.62], [-3.66, 4.58, 36.62], [-3.66, 9.16, 36.62], [-6.41, 3.66, 36.62], [-3.66, 4.58, 34.52], [-3.66, 9.16, 34.52], [-6.4, 3.66, 34.52], [-4.57, 2.75, 34.52], [-3.65, 9.16, 32.43], [-6.4, 3.67, 32.43], [-4.57, 2.75, 32.43], [-3.65, 4.58, 32.43], [-6.4, 3.66, 30.3], [-4.56, 2.74, 30.33], [-3.65, 4.58, 30.3], [-3.65, 9.16, 30.33], [-4.55, 2.73, 28.16], [-3.64, 4.58, 28.24], [-3.66, 9.16, 28.16], [-6.4, 3.65, 28.24], [1.86, 6.36, 25.89], [-3.66, 9.16, 26.11], [-6.37, 3.67, 26.13], [-4.54, 2.78, 26.08]], "relaxed_positions_A": [[-0.0, 7.32, 7.6], [-1.83, 5.49, 7.41], [-1.83, 5.49, 10.03], [-3.66, 7.32, 10.11], [-3.66, 3.66, 12.67], [-1.83, 5.49, 12.67], [-1.83, 5.49, 15.26], [0.0, 3.66, 15.26], [-3.66, 3.66, 17.85], [-1.83, 5.49, 17.85], [-1.8, 5.52, 20.51], [-3.66, 3.67, 20.46], [-3.69, 3.63, 22.98], [-1.81, 5.45, 23.2], [-3.67, 3.66, 7.6], [-1.83, 9.15, 7.41], [-1.83, 9.16, 10.03], [-3.66, 10.99, 10.11], [-3.66, 7.33, 12.67], [-1.83, 9.16, 12.67], [-1.83, 9.16, 15.26], [0.0, 7.33, 15.26], [-3.66, 7.33, 17.85], [-1.83, 9.16, 17.85], [-1.81, 9.12, 20.51], [-3.66, 7.33, 20.46], [-3.63, 7.3, 22.98], [-1.87, 9.14, 23.2], [-3.67, 7.32, 7.6], [-5.5, 5.49, 7.41], [-5.49, 5.49, 10.03], [-0.0, 3.66, 10.11], [0.0, 0.0, 12.67], [-5.49, 5.49, 12.67], [-5.49, 5.49, 15.26], [-3.66, 3.66, 15.26], [0.0, 0.0, 17.85], [-5.49, 5.49, 17.85], [-5.49, 5.5, 20.49], [-7.32, 3.66, 20.46], [-0.04, 0.03, 22.98], [-5.49, 5.5, 23.09], [3.66, 7.32, 7.6], [1.83, 5.49, 7.41], [1.83, 5.49, 10.03], [-0.0, 7.32, 10.11], [0.0, 3.66, 12.67], [1.83, 5.49, 12.67], [1.83, 5.49, 15.26], [-3.66, 7.33, 15.26], [0.0, 3.66, 17.85], [1.83, 5.49, 17.85], [1.81, 5.53, 20.51], [-0.0, 3.66, 20.46], [0.03, 3.7, 22.98], [1.88, 5.51, 23.2], [-0.0, 3.66, 7.6], [-1.83, 1.83, 7.41], [-1.83, 1.83, 10.03], [-3.66, 3.66, 10.11], [0.0, 7.33, 12.67], [-1.83, 1.83, 12.67], [-1.83, 1.83, 15.26], [0.0, 0.0, 15.26], [0.0, 7.33, 17.85], [-1.83, 1.83, 17.85], [-1.87, 1.81, 20.51], [0.0, 7.33, 20.49], [0.0, 7.33, 23.53], [-1.85, 1.88, 23.2], [-2.77, 1.83, 42.86], [-2.77, 6.4, 42.87], [-1.85, 8.24, 42.86], [-0.02, 7.32, 42.87], [-2.77, 6.4, 40.75], [-1.85, 8.24, 40.73], [-0.02, 7.32, 40.75], [-2.77, 1.83, 40.73], [-1.85, 8.24, 38.63], [-0.02, 7.32, 38.61], [-2.76, 1.83, 38.63], [-2.76, 6.4, 38.61], [-0.02, 7.32, 36.51], [-2.76, 1.83, 36.51], [-2.76, 6.4, 36.51], [-1.85, 8.24, 36.51], [-2.76, 1.83, 34.41], [-2.76, 6.41, 34.41], [-1.84, 8.24, 34.41], [-0.01, 7.32, 34.41], [-2.75, 6.41, 32.32], [-1.84, 8.24, 32.32], [-0.01, 7.32, 32.32], [-2.75, 1.83, 32.32], [-1.83, 8.24, 30.21], [0.0, 7.33, 30.21], [-2.74, 1.83, 30.21], [-2.74, 6.42, 30.23], [0.01, 7.33, 28.1], [-2.74, 1.8, 28.08], [-2.74, 6.43, 28.12], [-1.79, 8.24, 28.09], [-4.6, 7.33, 26.12], [-2.77, 6.46, 26.07], [-1.83, 8.31, 25.93], [0.01, 7.33, 25.6], [1.81, 6.4, 42.86], [-1.85, 3.66, 42.87], [-0.93, 5.49, 42.86], [0.9, 4.57, 42.87], [-1.85, 3.66, 40.75], [-0.93, 5.49, 40.73], [0.9, 4.57, 40.75], [1.81, 6.4, 40.73], [-0.93, 5.49, 38.63], [0.9, 4.57, 38.61], [1.81, 6.4, 38.63], [-1.85, 3.66, 38.61], [0.9, 4.57, 36.51], [1.82, 6.4, 36.51], [-1.85, 3.66, 36.51], [-0.93, 5.49, 36.51], [1.82, 6.41, 34.41], [-1.84, 3.66, 34.41], [-0.93, 5.49, 34.41], [0.91, 4.57, 34.41], [-1.84, 3.66, 32.32], [-0.92, 5.49, 32.32], [0.91, 4.58, 32.32], [1.83, 6.41, 32.32], [-0.92, 5.5, 30.21], [0.91, 4.58, 30.23], [1.83, 6.41, 30.21], [-1.83, 3.66, 30.23], [0.9, 4.58, 28.12], [1.81, 6.41, 28.08], [-1.82, 3.67, 28.13], [-0.91, 5.53, 28.09], [-3.64, 4.62, 26.11], [-1.82, 3.67, 26.12], [-0.97, 5.49, 25.93], [0.88, 4.54, 26.07], [-4.6, 7.32, 42.86], [-0.93, 0.91, 42.87], [-0.02, 2.74, 42.86], [-5.51, 5.49, 42.87], [-0.93, 0.91, 40.75], [-0.02, 2.74, 40.73], [-5.51, 5.49, 40.75], [-4.6, 7.32, 40.73], [-0.02, 2.74, 38.63], [-5.51, 5.49, 38.61], [-4.6, 7.32, 38.63], [-0.93, 0.91, 38.61], [-5.51, 5.49, 36.51], [-4.59, 7.32, 36.51], [-0.93, 0.91, 36.51], [-0.02, 2.74, 36.51], [-4.59, 7.32, 34.41], [-0.93, 0.91, 34.41], [-0.01, 2.74, 34.41], [-5.5, 5.49, 34.41], [-0.92, 0.91, 32.32], [-0.01, 2.74, 32.32], [-5.5, 5.49, 32.32], [-4.58, 7.32, 32.32], [-0.0, 2.75, 30.24], [-5.49, 5.49, 30.26], [-4.58, 7.33, 30.24], [-0.92, 0.91, 30.23], [-5.49, 5.5, 28.19], [-4.58, 7.34, 28.17], [-0.91, 0.9, 28.12], [-0.01, 2.74, 28.17], [-2.67, 1.85, 25.93], [-0.86, 0.87, 26.07], [0.01, 2.71, 26.12], [-5.48, 5.5, 26.19], [-3.68, 4.57, 42.86], [-3.68, 9.15, 42.87], [-6.43, 3.66, 42.86], [-4.6, 2.74, 42.87], [-3.68, 9.15, 40.75], [-6.43, 3.66, 40.73], [-4.6, 2.74, 40.75], [-3.68, 4.57, 40.73], [-6.43, 3.66, 38.63], [-4.6, 2.74, 38.61], [-3.68, 4.57, 38.63], [-3.68, 9.15, 38.61], [-4.59, 2.74, 36.51], [-3.68, 4.57, 36.51], [-3.68, 9.15, 36.51], [-6.43, 3.66, 36.51], [-3.67, 4.57, 34.41], [-3.67, 9.15, 34.41], [-6.42, 3.66, 34.41], [-4.59, 2.74, 34.41], [-3.67, 9.15, 32.32], [-6.42, 3.66, 32.32], [-4.58, 2.74, 32.32], [-3.67, 4.58, 32.32], [-6.41, 3.66, 30.24], [-4.57, 2.74, 30.23], [-3.66, 4.58, 30.24], [-3.66, 9.16, 30.23], [-4.55, 2.74, 28.12], [-3.65, 4.59, 28.17], [-3.66, 9.16, 28.13], [-6.4, 3.65, 28.17], [1.85, 6.35, 25.94], [-3.65, 9.16, 26.12], [-6.35, 3.67, 26.11], [-4.52, 2.79, 26.07]], "largest_force_eV_per_A": 0.065}, "run_times": ["structure search with the learned potential PET-MAD and D3 (214 atoms): 673 s on 16 vCPUs (AMD EPYC).", "r²SCAN+rVV10 potentials and edges of a bulk crystal in our DFT code, 2 runs (2 to 4 atoms): 3 to 7 s each on 16 vCPUs (AMD EPYC).", "HSE06 band edges of a bulk crystal in our DFT code, 2 runs (2 to 4 atoms): 4 to 9 s each on 16 vCPUs (AMD EPYC).", "r²SCAN+rVV10 relaxation of a slab in our DFT code, 3 runs (70 to 214 atoms): 21 to 1,007 s each on 16 vCPUs (AMD EPYC, Intel Xeon).", "r²SCAN+rVV10 single point of a slab in our DFT code (214 atoms): 487 s on 60 vCPUs (Intel Xeon).", "r²SCAN+rVV10 single point of a slab in our DFT code, 2 runs (70 to 144 atoms): 38 to 353 s each on 16 vCPUs (AMD EPYC)."]}